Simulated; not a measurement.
{"formula": "RaF4", "space_group": "R-3m", "property": "Bader charges", "method": {"name": "r²SCAN, with Bader's analysis of the density", "program": "our DFT code", "known_error": "In our tests on over 100 crystals, our DFT code's and VASP's mean charges of an element differed by 0.01 e in the median, and by about 0.3 e at most, in perchlorates, where our DFT code's match a calculation with all the electrons."}, "notes": ["Sites are numbered by element in the order of the structure's list, and are given only where an element's atoms differ by 0.05 e or more.", "A Bader charge is not an oxidation state: in a salt it's usually smaller, and in an alloy it also counts how the atoms share the space.", "Our own script averages the atoms' charges, and gives any maximum of the density on a bond between two like atoms of a non-metal or metalloid to those atoms.", "The values leave out spin–orbit coupling.", "The remaining notes are on the crystal's structure and ground state.", "Nearly all the compounds of Ra from which the hull is built are copies of like elements' compounds, so a missing competing phase is likelier than usual.", "The gap of a halide in r²SCAN is typically 25 to 35% too narrow, by our tests."], "structure": {"cell": {"a": 4.819, "c": 11.241}, "sites": [["Ra", "3a", 0, 0, 0], ["F", "6c", 0, 0, 0.2455], ["F", "6c", 0, 0, 0.4284]], "relaxed_in": "r²SCAN", "starting_structure": "a guess, made by putting other elements into another crystal's structure, with its cell estimated from like compounds, by learned potentials and a fit to DFT's volumes"}, "values": {"mean_charges_e": {"Ra": 1.8, "F": -0.45}, "charges_of_unlike_sites_e": {"F1": -0.69, "F2": -0.21}, "mean_basin_volumes_Å3": {"Ra": 25.6, "F": 12.4}}, "ground_state": {"method": "r²SCAN", "program": "our DFT code", "energy_above_hull_meV_per_atom": 0, "magnetic_order": "none"}, "notes_on_the_results": {"notes": ["The remaining notes are on the crystal's structure and ground state.", "The crystal's relaxation began in space group P-1 with 10 atoms in the primitive cell, and ended within 0.03 Å of the higher symmetry of space group R-3m."]}, "run_times": {"this_property": ["Our DFT code, r²SCAN single point with Bader charges (5 atoms, 8×8×8 k-mesh): 7 s on 4 vCPUs (Intel Xeon)."]}}